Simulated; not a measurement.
{"formula": "CsGd(SO4)2", "space_group": "P-3", "property": "magnetic ordering temperature, exchange couplings and magnons", "method": {"name": "r²SCAN fit to collinear orders' energies, with a classical Monte Carlo", "program": "The DFT code and UppASD 6.0.2", "known_error": "Our tests had too few crystals with such spins to give its error."}, "notes": ["These values belong to the calculated collinear order, which may well not be the real one, and another order would have others.", "The couplings are from the energies of collinear orders, with the relaxed crystal held. 6 runs were made, in cells of up to 24 atoms. The k-meshes have 24 to 36 points.", "The model leaves out anisotropy, which can hold a collinear order against a small gain.", "The Curie–Weiss temperature is much rougher than an ordering temperature, and can have the wrong sign where couplings compete.", "A coupling's neighbours are the number of such pairs that an atom of its first site has, on average.", "With the same couplings, quantum spins S would have mean-field and Curie–Weiss temperatures (S + 1)/S times as large as these classical ones.", "The model leaves out the spins' dipolar energy, which matters where they order at a few kelvin.", "The remaining notes are on the crystal's structure and ground state.", "The gap in r²SCAN is typically 20 to 30% too narrow, by our tests.", "r²SCAN can choose the wrong magnetic order, or give one to a crystal that really has none."], "caution": "Some of these results are doubtful; see the notes after them.", "values": {"curie_temperature_K": null, "mean_field_temperature_K": null, "curie_weiss_temperature_K": -0.33, "model_keeps_the_order": false, "magnon_bandwidth_meV": null, "mean_spins_with_what_they_induce_μB": {"Gd": 7.0}, "chief_couplings": [{"pair": "Gd–Gd", "distance_Å": 5.36, "neighbours": 6, "J_meV": -0.01}]}, "structure": {"cell": {"a": 5.361, "c": 8.753}, "sites": [["Cs", "1a", 0, 0, 0], ["Gd", "1b", 0, 0, 0.5], ["S", "2d", "1/3", "2/3", 0.2812], ["O", "2d", "1/3", "2/3", 0.1156], ["O", "6g", 0.1145, 0.3798, 0.3415]], "relaxed_in": "r²SCAN", "starting_structure": "a guess, made by putting other elements into another crystal's structure, and relaxing or resizing it with learned potentials"}, "ground_state": {"method": "r²SCAN", "program": "dft", "energy_above_hull_meV_per_atom": 0, "magnetic_order": "ferromagnetic", "kind_of_order_is_decided_in_this_method": false}, "notes_on_the_results": {"notes": ["They are fitted to E = −Σ J e·e over pairs of unit vectors, so a positive J favours parallel spins. There are 2 couplings, out to 8.8 Å, which take in those of longer bonds. Of the couplings, 1 is too small to tell from none, and taken as none. The fit misses the energies by 0.00 meV per spin, where those energies span 0.06 meV per spin. One of the orders lies 0.06 meV per spin below the calculated order.", "All of one atom's couplings add up to: Gd −0.09 meV.", "Cooled in UppASD, the model ends in a spiral or canted state, 0.06 meV per spin below this order. In that state the Gd–Gd pairs at 5.36 Å that are parallel in this order have a mean cosine of −0.50.", "In a classical Monte Carlo (UppASD) the cooled state orders at 0.05 K, against 0.17 K in mean field. Since that state isn't the collinear order that was calculated, neither of its temperatures is given as a value. In one direction its order has next to no stiffness, since its layers or chains are hardly coupled or since couplings cancel, and a lone layer or chain of such spins never quite orders. So the Monte Carlo's figure is only an estimate: the temperature at which the order spreads across the finite sample that was simulated, or across one of its layers. Whether and where the real crystal orders would depend on its anisotropy and on quantum fluctuations, which are left out.", "The remaining notes are on the crystal's structure and ground state.", "The magnetic order is undecided, since the lowest states are too close to rank with confidence."]}, "run_times": {"this_property": ["r²SCAN single point, 6 runs (24 atoms, spin-polarised): from 8 s to 19 s (both of those: 36 k-points) on 16 vCPUs (Intel Xeon), summing to 71 s.", "UppASD, classical Heisenberg Monte Carlo temperature scan with the model's ground state (1 spin and 3 couplings per cell, supercells of some thousands of spins): 28 s on 16 vCPUs (Intel Xeon).", "Together these used 26 vCPU-minutes."]}}